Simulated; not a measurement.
{"series": "Vacancies, alone or with a guest, diffusing along the Σ5 (310)[001] symmetric tilt boundary of ZrN (rock salt)", "what_changes": "the moving element", "about": "These values are gathered from the members' own records, and the series may have further members that aren't given here. A pair of members is compared in the methods that have both. The methods disagree on it if two put it in opposite orders, each by more than any stated margin, and it's otherwise too close to tell if one is within that margin. Signs are counted likewise. A percentage is null where the mean size is within the margin. Agreement between methods doesn't show that they're right.", "quantities": [{"quantity": "migration barrier in the easiest direction, in eV", "methods_and_checks": ["r²SCAN forms and saddles in the DFT code, from a learned potential's search, with the other methods as single points on those structures, scaled to their own lattices. They're at 0 K, with one defect in a small periodic cell. Each migration barrier counts from the lowest state in its own cell, so a boundary that binds the mover can have a higher one than the crystal and still carry more. A migration barrier leaves out the cost of forming the defect. No antisites were sought. Too few measurements could be compared to pass or fail our migration barriers in conducting compounds. The mean error of r²SCAN was 1.56 eV for 3 loosely measured activation energies of guests in films of TiN (205% of their size, with all of ours too high). Such measurements disagree widely, and a film may have open gaps between its grains."], "members": [{"member": "the N vacancy", "note": "For the N vacancy, at the boundary: in r²SCAN, the cell without the defect is magnetic, which may be an artefact.", "r²SCAN": 2.11, "PBEsol": 2.32, "RPBE": 1.95}, {"member": "O in place of N, with one N vacancy", "note": "For O in place of N, with one N vacancy, at the boundary: in r²SCAN, the cell without the defect is magnetic, which may be an artefact.", "r²SCAN": 2.43, "PBEsol": 2.34, "RPBE": 2.3}], "agreement": {"margin": 0.05, "all methods": {"on_each_member's_sign": {"agree": 2, "disagree": 0}, "on_each_pair's_order": {"agree": 0, "disagree": 0, "too_close_to_tell": 1}}, "PBEsol against r²SCAN": {"on_each_member's_sign": {"agree": 2, "disagree": 0}, "on_each_pair's_order": {"agree": 0, "disagree": 0, "too_close_to_tell": 1}, "mean_difference": 0.06, "mean_absolute_difference_as_percent_of_the_mean_size": 6.6, "mean_absolute_difference_in_changes_between_members_as_percent_of_their_mean_size": 93.8}, "RPBE against r²SCAN": {"on_each_member's_sign": {"agree": 2, "disagree": 0}, "on_each_pair's_order": {"agree": 1, "disagree": 0}, "mean_difference": -0.145, "mean_absolute_difference_as_percent_of_the_mean_size": 6.4, "mean_absolute_difference_in_changes_between_members_as_percent_of_their_mean_size": 9.4}}}, {"quantity": "segregation energy of the lowest state, in eV (negative where it's bound)", "methods_and_checks": ["r²SCAN forms and saddles in the DFT code, from a learned potential's search, with the other methods as single points on those structures, scaled to their own lattices. They're at 0 K, with one defect in a small periodic cell. Each migration barrier counts from the lowest state in its own cell, so a boundary that binds the mover can have a higher one than the crystal and still carry more. A migration barrier leaves out the cost of forming the defect. No antisites were sought. Too few measurements could be compared to pass or fail our migration barriers in conducting compounds. The mean error of r²SCAN was 1.56 eV for 3 loosely measured activation energies of guests in films of TiN (205% of their size, with all of ours too high). Such measurements disagree widely, and a film may have open gaps between its grains."], "members": [{"member": "the N vacancy", "note": "For the N vacancy, at the boundary: in r²SCAN, the cell without the defect is magnetic, which may be an artefact.", "r²SCAN": -0.31, "PBEsol": -0.45, "RPBE": -0.32}, {"member": "O in place of N, with one N vacancy", "note": "For O in place of N, with one N vacancy, at the boundary: in r²SCAN, the cell without the defect is magnetic, which may be an artefact.", "r²SCAN": -1.04, "PBEsol": -1.12, "RPBE": -1.01}], "agreement": {"margin": 0.05, "all methods": {"on_each_member's_sign": {"agree": 2, "disagree": 0}, "on_each_pair's_order": {"agree": 1, "disagree": 0}}, "PBEsol against r²SCAN": {"on_each_member's_sign": {"agree": 2, "disagree": 0}, "on_each_pair's_order": {"agree": 1, "disagree": 0}, "mean_difference": -0.11, "mean_absolute_difference_as_percent_of_the_mean_size": 16.3, "mean_absolute_difference_in_changes_between_members_as_percent_of_their_mean_size": 8.2}, "RPBE against r²SCAN": {"on_each_member's_sign": {"agree": 2, "disagree": 0}, "on_each_pair's_order": {"agree": 1, "disagree": 0}, "mean_difference": 0.01, "mean_absolute_difference_as_percent_of_the_mean_size": 3.0, "mean_absolute_difference_in_changes_between_members_as_percent_of_their_mean_size": 5.5}}}, {"quantity": "migration barrier in the easiest direction less the perfect crystal's, in eV", "methods_and_checks": ["r²SCAN forms and saddles in the DFT code, from a learned potential's search, with the other methods as single points on those structures, scaled to their own lattices. They're at 0 K, with one defect in a small periodic cell. Each migration barrier counts from the lowest state in its own cell, so a boundary that binds the mover can have a higher one than the crystal and still carry more. A migration barrier leaves out the cost of forming the defect. No antisites were sought. Too few measurements could be compared to pass or fail our migration barriers in conducting compounds. The mean error of r²SCAN was 1.56 eV for 3 loosely measured activation energies of guests in films of TiN (205% of their size, with all of ours too high). Such measurements disagree widely, and a film may have open gaps between its grains."], "members": [{"member": "the N vacancy", "note": "For the N vacancy, at the boundary: in r²SCAN, the cell without the defect is magnetic, which may be an artefact.", "r²SCAN": -1.39, "PBEsol": -1.3, "RPBE": -1.27}, {"member": "O in place of N, with one N vacancy", "note": "For O in place of N, with one N vacancy, at the boundary: in r²SCAN, the cell without the defect is magnetic, which may be an artefact.", "r²SCAN": -0.65, "PBEsol": -0.86, "RPBE": -0.53}], "agreement": {"margin": 0.05, "all methods": {"on_each_member's_sign": {"agree": 2, "disagree": 0}, "on_each_pair's_order": {"agree": 1, "disagree": 0}}, "PBEsol against r²SCAN": {"on_each_member's_sign": {"agree": 2, "disagree": 0}, "on_each_pair's_order": {"agree": 1, "disagree": 0}, "mean_difference": -0.06, "mean_absolute_difference_as_percent_of_the_mean_size": 14.7, "mean_absolute_difference_in_changes_between_members_as_percent_of_their_mean_size": 40.5}, "RPBE against r²SCAN": {"on_each_member's_sign": {"agree": 2, "disagree": 0}, "on_each_pair's_order": {"agree": 1, "disagree": 0}, "mean_difference": 0.12, "mean_absolute_difference_as_percent_of_the_mean_size": 11.8, "mean_absolute_difference_in_changes_between_members_as_percent_of_their_mean_size": 0.0}}}, {"quantity": "activation energy of that mover's dilute flux in the easiest direction less the perfect crystal's, in eV (with the segregation energy counted)", "methods_and_checks": ["r²SCAN forms and saddles in the DFT code, from a learned potential's search, with the other methods as single points on those structures, scaled to their own lattices. They're at 0 K, with one defect in a small periodic cell. Each migration barrier counts from the lowest state in its own cell, so a boundary that binds the mover can have a higher one than the crystal and still carry more. A migration barrier leaves out the cost of forming the defect. No antisites were sought. Too few measurements could be compared to pass or fail our migration barriers in conducting compounds. The mean error of r²SCAN was 1.56 eV for 3 loosely measured activation energies of guests in films of TiN (205% of their size, with all of ours too high). Such measurements disagree widely, and a film may have open gaps between its grains."], "members": [{"member": "the N vacancy", "note": "For the N vacancy, at the boundary: in r²SCAN, the cell without the defect is magnetic, which may be an artefact.", "r²SCAN": -1.7, "PBEsol": -1.75, "RPBE": -1.59}, {"member": "O in place of N, with one N vacancy", "note": "For O in place of N, with one N vacancy, at the boundary: in r²SCAN, the cell without the defect is magnetic, which may be an artefact.", "r²SCAN": -1.69, "PBEsol": -1.98, "RPBE": -1.54}], "agreement": {"margin": 0.05, "all methods": {"on_each_member's_sign": {"agree": 2, "disagree": 0}, "on_each_pair's_order": {"agree": 0, "disagree": 0, "too_close_to_tell": 1}}, "PBEsol against r²SCAN": {"on_each_member's_sign": {"agree": 2, "disagree": 0}, "on_each_pair's_order": {"agree": 0, "disagree": 0, "too_close_to_tell": 1}, "mean_difference": -0.17, "mean_absolute_difference_as_percent_of_the_mean_size": 10.0, "mean_absolute_difference_in_changes_between_members_as_percent_of_their_mean_size": null}, "RPBE against r²SCAN": {"on_each_member's_sign": {"agree": 2, "disagree": 0}, "on_each_pair's_order": {"agree": 0, "disagree": 0, "too_close_to_tell": 1}, "mean_difference": 0.13, "mean_absolute_difference_as_percent_of_the_mean_size": 7.7, "mean_absolute_difference_in_changes_between_members_as_percent_of_their_mean_size": null}}}]}